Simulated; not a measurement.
{"property": "binding of a point defect to a dislocation", "host": "Mo", "host_structure": "bcc", "dislocation": "1/2⟨111⟩ edge dislocation", "burgers_vector": "1/2⟨111⟩, 2.71 Å long", "line": "⟨112⟩", "glide_plane": "{110}", "defect": "Cr in place of Mo", "series": ["Substitutes for Mo, and its vacancy, at the 1/2⟨111⟩ edge dislocation in Mo, by defect", "Cr in place of Mo at the dislocations of Mo, by dislocation", "Substitutional Cr at the 1/2⟨111⟩ edge dislocation in bcc elements, by host"], "definition": "The defect's energy in the perfect crystal less that at its best place found at the core, each over the same cell without it, so that a positive value means attraction. The defect is defined by the atoms added and removed, and may take any shape.", "cell": "A periodic cell of 609 atoms, 7.7 Å long along the line, has two straight dislocations of opposite sign. Each lies 24 Å from the nearest other, and the cell was strained to cancel its mean normal stresses across the line, which leaves shear stresses of up to 0.1 GPa. One dislocation takes the defect.", "method": "Plane-wave PAW DFT in our DFT code, at 0 K, with no vibrations or spin–orbit coupling. Every run has a cutoff of 330 eV (the middle of its fade, and below the program's default for many elements) and Gaussian smearing of 0.25 eV. PBEsol relaxed the structures, at its own lattice. The values in r²SCAN and RPBE are single points on those, scaled to each one's own volume. Each supercell's energy follows our DFT code's search for lower electronic states, magnetic ones included. The reference is a perfect supercell of 216 atoms with the same length along the line. Forces are under 0.02 eV/Å, with the atoms over 11 Å across the line from the defect held, on a 1×1×2 k-mesh that is shifted by a quarter step. Half-shifted meshes of 1×2×7 and 3×3×8 in the two cells, run from the same moments with no new search, change PBEsol's binding by +0.00 eV, which is added to each method's value. They also decide between places within 0.08 eV.", "search": "At the core the learned potential PET-OMat made 48 relaxations, from unlike sites and from random leaps. DFT relaxed 6 structures: the lowest of those and some sites picked for their strain or bonding. The perfect crystal was searched likewise, with 1 in DFT.", "known_errors": "This kind of calculation narrowly missed its check against measurements. r²SCAN gave 9 of 13 bindings within a factor of 1.5 (median error 18%), while H in Al, N in Fe, O in Ta and Ag in Al were 36 to 70% too weak. Differences between like cases had 13 of 16 signs right, but a median error of 53%, where 50% was allowed. That covers only the hosts Al, Fe, Ni, Cu, Ag, Ta and W. In a test with embedded-atom potentials, this cell bound a vacancy 6% more strongly in W and 2% more strongly in Fe than a cell over twice as wide. In 5 DFT repeats, a line at least half as long again changed the binding by 0.015 eV (3%) on average. In 11 random cases, a search twice as wide and from another seed changed none by over 0.03 eV (3%). On nine bindings in Al, Cu, Mo and W, eight of them in smaller cells, r²SCAN in VASP differed by 0.012 eV (2%) on average, and by at most 0.035 eV (9%). On 27 in Al, Nb and Ta it differed by 0.029 eV (4%) on average, and most for Fe, whose moments differed too: by 0.12 eV (14%) in Ta, and by 0.23 eV in Nb, where our DFT code found no binding. In 58 tests of r²SCAN, PBEsol and RPBE on small cells, these settings gave forces within 0.5% of those at 600 eV with the default cores.", "binding_energy_eV": {"PBEsol": 0.72, "r²SCAN": 0.72, "RPBE": 0.65}, "agreement": "All find attraction. They span 0.07 eV, or 10% of their mean size.", "by_place": {"about": "PBEsol's binding at each unlike place that it relaxed, on the relaxations' mesh, plus the finer meshes' change of the best place's binding. So the other rows can be 0.1 eV off.", "columns": ["x from the core's middle (Å)", "y", "the clean site's volume (% over the crystal's)", "nearest atoms", "binding (eV)"], "rows": [[0.6, -0.7, -3.4, "8 Mo at 2.35–2.88 Å", 0.72], [-0.2, -0.8, -3.3, "9 Mo at 2.37–2.95 Å", 0.72], [-1.9, -0.7, -2.7, "8 Mo at 2.35–2.91 Å", 0.63], [-0.2, -2.9, -4.9, "14 Mo at 2.54–3.10 Å", 0.35], [-4.7, -13.9, 0.0, "14 Mo at 2.67–3.12 Å", 0.0, "between the dislocations"], [0.4, 1.8, 15.5, "8 Mo at 2.50–3.07 Å", -0.29]]}, "structures_in_PBEsol": {"about": "Of the main states. Atoms are given in Å from the guest, with z along the line, and at the core y normal to {110}. The crystal's nearest neighbours are 2.71 Å apart. A Löwdin charge depends on its basis, and suits only a comparison of the two places.", "clean_core": {"atoms_unlike_the_crystal's_by_common_neighbour_analysis_in_7.67_ang_of_line": {"other": 12}}, "at_the_core": {"ang_from_the_core's_middle": 1.0, "side": "the extra half-plane's (compressed)", "clean_site's_Voronoi_volume_percent_over_the_crystal's": -3.4, "nearest_atoms": "8 Mo at 2.35–2.88 Å", "ang_off_its_site": 0.11, "host_atoms_that_moved_over_0.3_bonds": 0, "Lowdin_charge_e": 0.28, "moment_added_to_the_cell_muB": 0.0, "atoms": ["Cr 0.00 0.00 0.00", "Mo -2.34 0.20 -0.08", "Mo 2.39 0.29 0.03", "Mo -0.81 -2.11 1.25", "Mo 0.89 -2.07 -1.28", "Mo -0.21 2.39 -1.21", "Mo -0.80 0.10 -2.57", "Mo 0.82 0.13 2.57", "Mo 0.81 2.44 1.29", "Mo -1.59 0.13 2.47", "Mo -1.67 -2.10 -1.30", "Mo 1.76 -2.05 1.27", "Mo 1.63 0.19 -2.50", "Mo -2.55 2.52 1.23", "Mo 2.82 2.58 -1.25"]}, "in_the_perfect_crystal": {"nearest_atoms": "14 Mo at 2.68–3.11 Å", "ang_off_its_site": 0.0, "host_atoms_that_moved_over_0.3_bonds": 0, "Lowdin_charge_e": 0.32, "moment_added_to_the_cell_muB": 0.0, "atoms": ["Cr 0.00 0.00 0.00", "Mo 2.68 0.00 0.00", "Mo 0.89 -2.19 -1.27", "Mo -2.68 0.00 0.00", "Mo -0.89 2.19 1.27", "Mo -0.89 -2.19 1.27", "Mo 0.89 2.19 -1.27", "Mo 0.89 0.00 2.54", "Mo -0.89 0.00 -2.54", "Mo 1.79 -2.20 1.27", "Mo 1.79 2.20 1.27", "Mo -1.79 2.20 -1.27", "Mo -1.79 -2.20 -1.27", "Mo 1.79 0.00 -2.54", "Mo -1.79 0.00 2.54"]}}, "run_times": ["PBEsol relaxation of the host alone in the dipole's cell, with a search for lower electronic states, in our DFT code (609 atoms): 185 s on one H200.", "a search of a defect's sites and shapes, with the learned potential PET-OMat, 2 runs (216 to 609 atoms): 59 to 109 s each on 16 vCPUs (AMD EPYC).", "PBEsol relaxation of the defect in the dipole's cell, with a search for lower electronic states, in our DFT code, 5 runs (609 atoms): 140 to 319 s each on one H200.", "PBEsol relaxation of the defect in the dipole's cell, with a search for lower electronic states, in our DFT code (609 atoms): 162 s on one H100.", "PBEsol single point of the host alone in the dipole's cell, on a finer mesh, in our DFT code (609 atoms): 42 s on one H200.", "PBEsol single point of the defect in the dipole's cell, on a finer mesh, in our DFT code, 2 runs (609 atoms): 40 to 41 s each on one H200.", "r²SCAN single point of the defect in the dipole's cell, with a search for lower electronic states, in our DFT code (609 atoms): 463 s on one H200.", "r²SCAN single point of the host alone in the dipole's cell, with a search for lower electronic states, in our DFT code (609 atoms): 339 s on one H100.", "RPBE single point of the defect in the dipole's cell, with a search for lower electronic states, in our DFT code (609 atoms): 131 s on one H100.", "RPBE single point of the host alone in the dipole's cell, with a search for lower electronic states, in our DFT code (609 atoms): 151 s on one H200.", "PBEsol relaxation of the host alone in the perfect supercell, with a search for lower electronic states, in our DFT code (216 atoms): 730 s on 16 vCPUs (AMD EPYC).", "PBEsol relaxation of the defect in the perfect supercell, with a search for lower electronic states, in our DFT code (216 atoms): 991 s on 16 vCPUs (AMD EPYC).", "PBEsol single point of the host alone in the perfect supercell, on a finer mesh, in our DFT code (216 atoms): 25 s on one H200.", "PBEsol single point of the defect in the perfect supercell, on a finer mesh, in our DFT code (216 atoms): 30 s on one H200.", "r²SCAN single point of the defect in the perfect supercell, with a search for lower electronic states, in our DFT code (216 atoms): 2,436 s on 16 vCPUs (AMD EPYC).", "r²SCAN single point of the host alone in the perfect supercell, with a search for lower electronic states, in our DFT code (216 atoms): 1,361 s on 16 vCPUs (AMD EPYC).", "RPBE single point of the defect in the perfect supercell, with a search for lower electronic states, in our DFT code (216 atoms): 1,018 s on 16 vCPUs (Intel Xeon).", "RPBE single point of the host alone in the perfect supercell, with a search for lower electronic states, in our DFT code (216 atoms): 723 s on 16 vCPUs (AMD EPYC)."]}